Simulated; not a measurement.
{"formula": "TiNb2B6", "space_group": "P6/mmm", "property": "plasma frequency and Fermi velocity", "method": {"name": "r²SCAN", "program": "The DFT code and BoltzTraP2 26.3.1", "known_error": "In our tests on 28 metals, its plasma frequencies missed the measured ones by 13% in the median and were mostly too high, most of all in the magnets Fe and FeSn, at 1.7 and 2.6 times the measured."}, "notes": ["BoltzTraP2 interpolated the bands from 495 irreducible k-points. The sums over the Fermi surface are at 300 K, without spin–orbit coupling. The plasma frequency is Drude's, unscreened. All electrons are taken to have one mean free path λ, which isn't calculated. Correlations that make electrons heavier are left out."], "structure": {"cell": {"a": 5.338, "c": 3.281}, "sites": [["Ti", "1a", 0, 0, 0], ["Nb", "2c", "1/3", "2/3", 0], ["B", "6k", 0.3302, 0, 0.5]], "relaxed_in": "r²SCAN", "starting_structure": "a guess, made by putting other elements into a known structure and scaling its cell"}, "values": {"plasma_frequency_eV": 6.84, "rms_fermi_velocity_1e5_m_per_s": 8.1, "resistivity_times_mean_free_path_1e-16_ohm_m2": 8.82, "lowest_plasma_frequency_eV": 6.71, "highest_plasma_frequency_eV": 6.9, "resistivity_times_mean_free_path_along_best_axis_1e-16_ohm_m2": 8.68, "resistivity_times_mean_free_path_along_worst_axis_1e-16_ohm_m2": 9.1}, "ground_state": {"method": "r²SCAN", "program": "dft", "energy_above_hull_meV_per_atom": 0, "magnetic_order": "none"}, "notes_on_the_results": {"notes": ["The plasma frequency is 6.90 eV in the ab plane and 6.71 along c, with a root mean square of 6.84. On their own k-mesh, these sums have 0.25 states per eV and atom at the Fermi level.", "The resistivity times λ is 8.68 × 10⁻¹⁶ Ω m² in the ab plane and 9.10 along c, with a harmonic mean of 8.82."]}, "run_times": {"this_property": ["r²SCAN single point with band energies, 2 runs (9 atoms, 768 k-points): 11 s (bands at 96 k-points) and 12 s (bands at 209 k-points) on 4 vCPUs (AMD EPYC).", "r²SCAN single point with band energies, 3 runs (9 atoms, 768 k-points): from 4 s (bands at 495 k-points) to 7 s (bands at 320 k-points) on 16 vCPUs (AMD EPYC), summing to 16 s.", "BoltzTraP2, band interpolation and Boltzmann transport, 3 runs (9 atoms, 3 bands): from 7 s (495 irreducible k-points) to 12 s (96 irreducible k-points) on 4 vCPUs (AMD EPYC), summing to 29 s.", "Together these used 7.7 vCPU-minutes."]}}